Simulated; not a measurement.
{"formula": "ZnAl2B28", "space_group": "P1", "property": "Seebeck coefficient against doping and temperature", "of": {"carriers": "holes"}, "method": {"name": "Boltzmann equation at a constant relaxation time, on r²SCAN's bands with spin–orbit coupling", "program": "The DFT code and BoltzTraP2 26.3.1", "known_error": "In our tests on 18 doped crystals with gaps under 1 eV in r²SCAN, it missed 76 measured coefficients by 24 μV/K in the median, and nine in ten by under 100. Our checks add no k-points between the lines that a note describes, so a value can occasionally be off by several times what they show, above all where many bands cross near an edge, as in a supercell."}, "notes": ["But for a few atoms, the crystal's cell is nearly 2 copies of a smaller one. The smaller cell's bands and phonon branches are folded into this one's zone, so a gap may be direct, or a state or mode lie at Γ, only by that folding.", "Each mass is that of one parabolic band with as many holes and the same conductivity or Seebeck coefficient. Those are of the holes alone, and count the undoped crystal's own among them.", "The values without an axis are for grains of all orientations side by side. In so low a symmetry the axes are the conductivity's principal ones, which are found anew at each doping and temperature.", "While one sign of carrier conducts, the coefficient depends on how the relaxation time changes with energy, and not on its length. The second set of values has scattering in proportion to the density of states, which in doped crystals missed measurements by more, nearly always falling short, and sometimes had the wrong sign.", "The highest power factor is sought among the dopings of 10¹⁷ to 10²¹ per cm³ that give the coefficient the carriers' own sign, and leave the Fermi level within 0.5 eV of the gap.", "Doping only moves the Fermi level in the static crystal's bands, which is crude at 10²¹ per cm³. Phonon drag and polarons are left out, and whether the crystal can be so doped or so heated isn't calculated."], "caution": "Some of these results are doubtful; see the notes after them.", "values": {"net_doping_per_cm3": [1e+18, 1e+19, 1e+20, 1e+21], "seebeck_coefficient_microvolt_per_K": {"300 K": [577, 380, 189, 51], "600 K": [650, 461, 266, 92], "900 K": [113, 458, 309, 124]}, "seebeck_coefficient_with_scattering_by_density_of_states_microvolt_per_K": {"300 K": [536, 338, 148, 13], "600 K": [602, 413, 218, 50], "900 K": [40, 405, 262, 82]}, "seebeck_coefficient_by_axis_microvolt_per_K": {"best conducting": {"300 K": [579, 381, 190, 50], "600 K": [652, 461, 265, 89], "900 K": [151, 464, 306, 118]}, "second": {"300 K": [563, 365, 174, 43], "600 K": [634, 446, 251, 84], "900 K": [7, 433, 299, 120]}, "third": {"300 K": [608, 410, 216, 64], "600 K": [677, 489, 292, 110], "900 K": [200, 477, 331, 139]}}, "conductivity_over_relaxation_time_1e18_per_ohm_m_s": {"300 K": [0.026, 0.26, 2.5, 18], "600 K": [0.022, 0.21, 2.1, 16], "900 K": [0.071, 0.19, 1.7, 14]}, "conductivity_over_relaxation_time_by_axis_1e18_per_ohm_m_s": {"best conducting": {"300 K": [0.041, 0.4, 3.9, 29], "600 K": [0.034, 0.33, 3.2, 25], "900 K": [0.1, 0.29, 2.6, 21]}, "second": {"300 K": [0.027, 0.27, 2.5, 15], "600 K": [0.02, 0.2, 1.9, 13], "900 K": [0.07, 0.16, 1.5, 11]}, "third": {"300 K": [0.011, 0.11, 1.1, 11], "600 K": [0.011, 0.11, 1.1, 10], "900 K": [0.04, 0.11, 1.0, 9.1]}}, "undoped_seebeck_coefficient_microvolt_per_K": {"600 K": -38, "900 K": -32}, "undoped_seebeck_coefficient_with_scattering_by_density_of_states_microvolt_per_K": {"600 K": -111, "900 K": -95}, "undoped_seebeck_coefficient_by_axis_microvolt_per_K": {"best conducting": {"600 K": 11, "900 K": -3}, "second": {"600 K": -168, "900 K": -137}, "third": {"600 K": 90, "900 K": 90}}, "undoped_conductivity_over_relaxation_time_1e18_per_ohm_m_s": {"600 K": 0.003, "900 K": 0.07}, "undoped_conductivity_over_relaxation_time_by_axis_1e18_per_ohm_m_s": {"best conducting": {"600 K": 0.0043, "900 K": 0.1}, "second": {"600 K": 0.0031, "900 K": 0.072}, "third": {"600 K": 0.0015, "900 K": 0.038}}, "undoped_carriers_of_each_sign_per_cm3": {"600 K": 6.6e+16, "900 K": 1.9e+18}, "fermi_level_below_the_valence_band_top_eV": {"300 K": [-0.11, -0.05, 0.02, 0.16], "600 K": [-0.28, -0.16, -0.04, 0.14], "900 K": [-0.41, -0.29, -0.11, 0.11]}, "conductivity_mass_in_electron_masses": {"300 K": [1.1, 1.1, 1.1, 1.6], "600 K": [1.3, 1.3, 1.4, 1.8], "900 K": [1.6, 1.6, 1.7, 2.0]}, "seebeck_mass_in_electron_masses": {"300 K": [1.9, 1.9, 1.9, 1.7], "600 K": [1.8, 1.8, 1.8, 1.6], "900 K": [1.7, 1.7, 1.7, 1.6]}, "highest_power_factor_over_relaxation_time_1e10_W_per_m_K2_s": {"300 K": 9.2, "600 K": 18, "900 K": 24}, "doping_at_that_power_factor_per_cm3": {"300 K": 2e+20, "600 K": 3e+20, "900 K": 5e+20}, "seebeck_coefficient_at_that_power_factor_microvolt_per_K": {"300 K": 157, "600 K": 170, "900 K": 180}, "gap_of_these_bands_eV": 0.83}, "structure": {"cell": {"a": 7.149, "b": 7.157, "c": 10.94, "alpha": 102.21, "beta": 101.45, "gamma": 111.52}, "sites": [["Zn", "1a", -0.0017, -0.0049, -0.0004], ["Zn", "1a", 0.221, 0.5614, 0.3164], ["Al", "1a", 0.5534, 0.2108, 0.6353], ["Al", "1a", 0.5727, 0.4926, 0.9044], ["Al", "1a", 0.6101, 0.792, 0.1664], ["Al", "1a", 0.9356, 0.5506, 0.5933], ["B", "1a", 0.1855, 0.2798, 0.4456], ["B", "1a", 0.1862, 0.1252, 0.289], ["B", "1a", 0.1877, 0.7792, 0.9471], ["B", "1a", 0.1876, 0.6219, 0.7904], ["B", "1a", 0.2078, 0.1363, 0.5639], ["B", "1a", 0.2097, 0.383, 0.8153], ["B", "1a", 0.2108, 0.6326, 0.0647], ["B", "1a", 0.2161, 0.8916, 0.3153], ["B", "1a", 0.2249, 0.394, 0.9831], ["B", "1a", 0.2311, 0.9004, 0.4836], ["B", "1a", 0.3475, 0.14, 0.4394], ["B", "1a", 0.3441, 0.6355, 0.9437], ["B", "1a", 0.3553, 0.2991, 0.7248], ["B", "1a", 0.3578, 0.0451, 0.0406], ["B", "1a", 0.356, 0.6994, 0.6933], ["B", "1a", 0.3554, 0.7989, 0.2247], ["B", "1a", 0.3586, 0.2029, 0.1978], ["B", "1a", 0.3588, 0.5456, 0.5398], ["B", "1a", 0.393, 0.3113, 0.0667], ["B", "1a", 0.3991, 0.8162, 0.5673], ["B", "1a", 0.495, 0.0405, 0.1959], ["B", "1a", 0.499, 0.5384, 0.6934], ["B", "1a", 0.549, 0.2133, 0.9846], ["B", "1a", 0.5559, 0.6982, 0.3258], ["B", "1a", 0.552, 0.4642, 0.2344], ["B", "1a", 0.5529, 0.9631, 0.7365], ["B", "1a", 0.5551, 0.1981, 0.8238], ["B", "1a", 0.5577, 0.7201, 0.4864], ["B", "1a", 0.6171, 0.5483, 0.5658], ["B", "1a", 0.6192, 0.0471, 0.0656], ["B", "1a", 0.6185, 0.7934, 0.8147], ["B", "1a", 0.6225, 0.2942, 0.3152], ["B", "1a", 0.6236, 0.3122, 0.4754], ["B", "1a", 0.6195, 0.8115, 0.9761], ["B", "1a", 0.6756, 0.4692, 0.1083], ["B", "1a", 0.6812, 0.9744, 0.6068], ["B", "1a", 0.7767, 0.1959, 0.2339], ["B", "1a", 0.7803, 0.7021, 0.7341], ["B", "1a", 0.8166, 0.2142, 0.5729], ["B", "1a", 0.8137, 0.3061, 0.1024], ["B", "1a", 0.8159, 0.4635, 0.2597], ["B", "1a", 0.8145, 0.967, 0.7623], ["B", "1a", 0.8162, 0.8123, 0.6056], ["B", "1a", 0.82, 0.715, 0.0749], ["B", "1a", 0.8269, 0.3747, 0.8569], ["B", "1a", 0.8264, 0.874, 0.362], ["B", "1a", 0.9442, 0.1133, 0.3181], ["B", "1a", 0.9497, 0.6162, 0.8177], ["B", "1a", 0.9583, 0.1241, 0.4848], ["B", "1a", 0.9628, 0.6223, 0.9848], ["B", "1a", 0.962, 0.3723, 0.7379], ["B", "1a", 0.9657, 0.8775, 0.239], ["B", "1a", 0.9837, 0.3853, 0.0102], ["B", "1a", 0.9854, 0.2295, 0.8558], ["B", "1a", 0.9883, 0.7316, 0.3535], ["B", "1a", 0.9905, 0.8848, 0.5109]], "relaxed_in": "r²SCAN", "starting_structure": "a guess, made by putting other elements into another crystal's structure, and relaxing or resizing it with learned potentials"}, "ground_state": {"method": "r²SCAN", "program": "dft", "energy_above_hull_meV_per_atom": 0, "magnetic_order": "none"}, "notes_on_the_results": {"notes": ["The undoped crystal's own electrons and holes change the coefficient by 10 μV/K or more up to 10¹⁹ per cm³ at 900 K, and the second set's often at heavier doping and lower temperature too. Those values hang on the gap, and on giving electrons and holes the same relaxation time. r²SCAN usually makes a gap too narrow. HSE06 gives these bands a gap of 1.27 eV.", "The bands have a gap of 0.83 eV, against a gap of 0.83 eV without spin–orbit coupling.", "Within 0.3 eV of their top, the valence bands have maxima at a point near k = (−0.45, 0.4, 0.28) (2 valleys), at the zone-boundary point k = (0.5, −0.5, 0.5) (one valley, 0.08 eV lower) and at a point near k = (−0.57, 0.42, 0.08) (2 valleys, 0.28 eV lower). Here k is in the reciprocal axes of the conventional cell. Valleys with a barrier of under 15 meV between them count as one. Where two bands cross, the interpolation can make the crossing look like a valley.", "The sums count the calculated bands' states within 1.2 eV of the band edges, with BoltzTraP2's limit on the Fermi function's argument (fd._FD_XMAX) set to 60. For the second set, our script finds the mean squared velocity at each energy in bins of 0.005 meV, on up to eight randomly shifted k-meshes.", "BoltzTraP2 interpolated the bands from 2,196 k-points that symmetry leaves distinct, and misses further points near the edges by about 1 meV. The crystal's lattice planes lie up to 10.2 Å apart, so each k-point near a band edge was put on a line of 16 across the zone, at right angles to those planes. As a check, the sums were repeated with lines of half as many, and with a Fourier series that is smoother from one line to the next, each time with other random shifts. That changes the given tables of Seebeck coefficients and conductivities by 2% or less, with a coefficient's size taken as at least 86 μV/K and at most 500.", "The undoped values hang on the gap, and the coefficient above all on the assumption that electrons and holes have the same relaxation time. At 600 K they hold only for a perfect crystal, since a real one's defects can outnumber so few carriers. At 300 K so few carriers cross the gap that they aren't given.", "The remaining notes are on the crystal's structure and ground state.", "At its size, the gap in r²SCAN is typically 20 to 40% too narrow, by our tests, and can be under half the real one."]}, "run_times": {"this_property": ["r²SCAN+SOC single point with band energies, 4 runs (62 atoms, 48 k-points): from 3.1 min (bands at 51 k-points) to 4.8 min (bands at 154 k-points) on 16 vCPUs (Intel Xeon), summing to 16 min.", "r²SCAN+SOC single point with band energies, 10 runs (62 atoms, 48 k-points): from 5.5 min (bands at 181 k-points) to 8.8 min (bands at 180 k-points) on 16 vCPUs (Intel Xeon), summing to 71 min.", "BoltzTraP2, band interpolation and Boltzmann transport, 3 runs (62 atoms, 24 bands): from 31 s (1,100 irreducible k-points) to 54 s (2,196 irreducible k-points) on 4 vCPUs, summing to 2.0 min.", "BoltzTraP2, band interpolation and search for valleys (62 atoms, 24 bands, 396 irreducible k-points): 5 s on 4 vCPUs (AMD EPYC).", "Together these used 23 vCPU-hours."]}}